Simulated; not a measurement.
{"formula": "YNbB3", "space_group": "P2_1/m", "property": "orbital make-up of the electronic states", "method": {"name": "r²SCAN, with Löwdin's projections of the states", "program": "our DFT code", "known_error": "In our tests on 61 crystals, our DFT code and VASP agreed within 0.05 eV on a centre and 1 point on a share nine times in ten, but another choice of orbitals often changes a share by 10 to 60% of itself, and typically moves a centre by 0.1 eV, or by 0.3 for an early metal's d and 0.7 for a metal's p."}, "notes": ["Our DFT code projects the states on free atoms' orbitals, made orthogonal by Löwdin's method, and our own script averages over energy, so counts and shares are approximate.", "A shell's centre is the mean energy of the middle 80% of its filled states, over all its element's atoms, and its marks are the means around their 10% and 90% points. Its count includes its share of the bonds, so a formally empty shell has one too.", "Energies are from the Fermi level, and states are counted down to −17 eV. A shell may have gaps between its marks, so its centre is a mean and needn't be a level. Weight in a distant band can pull a mark far out, and the centre too.", "Densities of states are of both spins, and are converged to about 5%, except beside narrow peaks and in dips. Those at the Fermi level are averaged over about 0.1 eV, so beside a steep edge they take in its tail.", "The rest of the states lies in shells that aren't named, such as most elements' outer s, or in no orbital, as between the atoms. Most metals' empty p shells aren't projected on, so their neighbours' counts and shares take in part of that weight.", "The d shell of Y is wide enough to take in part of the neighbours' states, so its weight in the filled states and at the Fermi level can be too high."], "structure": {"cell": {"a": 5.545, "b": 3.163, "c": 7.077, "beta": 100.41}, "sites": [["Y", "2e", 0.185, 0.25, 0.2156], ["Nb", "2e", 0.3052, 0.25, 0.722], ["B", "2e", 0.5686, 0.25, 0.0261], ["B", "2e", 0.5852, 0.25, 0.5066], ["B", "2e", 0.9186, 0.25, 0.5055]], "relaxed_in": "r²SCAN", "starting_structure": "a guess, made by putting other elements into another crystal's structure, and relaxing or resizing it with learned potentials"}, "values": {"filled_shells": {"Y 4d": {"electrons_per_atom": 2.0, "centre_eV": -2.53, "lower_mark_eV": -8.1, "upper_mark_eV": -0.4}, "Nb 4d": {"electrons_per_atom": 4.0, "centre_eV": -2.92, "lower_mark_eV": -7.6, "upper_mark_eV": -0.7}, "B 2p": {"electrons_per_atom": 2.5, "centre_eV": -4.1, "lower_mark_eV": -8.5, "upper_mark_eV": -1.6}}, "states_at_the_fermi_level_per_eV_per_atom": 0.24, "mean_states_per_eV_per_atom_in_ranges_from_the_fermi_level": {"−1.5 to 0 eV": 0.35, "−0.3 to 0 eV": 0.28, "0 to 0.3 eV": 0.22, "0 to 1.5 eV": 0.27}, "shares_at_the_fermi_level_percent": {"Y 4d": 37, "Nb 4d": 35, "B 2p": 19, "the rest": 8}, "states_at_the_fermi_level_per_eV_per_atom_of_its_element": {"Y 4d": 0.44, "Nb 4d": 0.42, "B 2p": 0.076}}, "ground_state": {"method": "r²SCAN", "program": "our DFT code", "energy_above_hull_meV_per_atom": 7, "magnetic_order": "none"}, "notes_on_the_results": {"notes": ["Within 1.5 eV of the Fermi level the density of states, per eV and atom and averaged over about 0.1 eV, is highest (0.47) at −1.20 eV. Within 1.5 eV of the Fermi level it is lowest (0.21) at +0.10 eV."]}, "run_times": {"this_property": ["Our DFT code, r²SCAN single point with density of states (10 atoms, 385 k-points, 2,520-point k-mesh for the density of states): 22 s on 16 vCPUs (AMD EPYC)."]}}